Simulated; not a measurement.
{"formula": "LaCm2N3", "space_group": "C2/m", "property": "magnetic ground state among collinear orders", "method": {"name": "r²SCAN", "program": "dft", "known_error": "On compounds of Ce, Yb and the actinides in our tests, it told rightly whether a magnet has a net moment or is an antiferromagnet in 29 of 41, and gave moments to 30 of 43 that have no magnetic order."}, "notes": ["The moments are spins alone, and a site's is that within a sphere whose radius is about 0.4 of its atom's shortest bond.", "A label such as Cm1 counts that element's sites, in the structure's order.", "The values with spin–orbit coupling rest on a further run, with no atom moved and the spins started along c. All the others leave it out.", "The polarisation is averaged over about 0.1 eV.", "Nearly all the compounds of Cm from which the hull is built are copies of like elements' compounds, so a missing competing phase is likelier than usual.", "r²SCAN can choose the wrong magnetic order in a metal."], "caution": "Some of these results are doubtful; see the notes after them.", "structure": {"cell": {"a": 6.275, "b": 10.87, "c": 6.28, "beta": 109.44}, "sites": [["La", "4g", 0, 0.333, 0], ["Cm", "2a", 0, 0, 0], ["Cm", "2d", 0, 0.5, 0.5], ["Cm", "4h", 0, 0.1648, 0.5], ["N", "4i", 0.2387, 0, 0.7414], ["N", "8j", 0.2479, 0.1622, 0.2568]], "relaxed_in": "r²SCAN", "starting_structure": "a guess, made by putting other elements into another crystal's structure, with its cell estimated from like compounds, by learned potentials and a fit to DFT's volumes"}, "values": {"magnetic_order": "ferromagnetic", "kind_of_order_is_decided_in_this_method": true, "net_moment_μB_per_formula_unit": 14.0, "magnetisation_T": 1.62, "site_moments_μB": {"La": 0.06, "Cm1": 6.53, "Cm2": 6.5, "Cm3": 6.49, "N1": -0.12, "N2": -0.13}, "spin_polarisation_at_fermi_level_percent": 81, "with_spin_orbit": {"sizes_of_spin_moments_μB": {"Cm": 6.31}, "net_spin_moment_μB_per_formula_unit": 13.64}, "without_it_on_the_same_k_points": {"sizes_of_spin_moments_μB": {"Cm": 6.5}, "net_spin_moment_μB_per_formula_unit": 14.0}, "list_of_orders": [{"order": "parallel spins", "energy_meV_per_magnetic_atom": 0}, {"order": "spins opposed in none of the Cm3–Cm3 pairs at 3.58 Å, none of the Cm2–Cm3 pairs at 3.61 Å, half of the Cm1–Cm3 pairs at 3.61 Å, none of the Cm2–Cm3 pairs at 3.64 Å, half of the Cm1–Cm2 pairs at 5.12 Å and half of the Cm1–Cm3 pairs at 5.14 Å", "energy_meV_per_magnetic_atom": 15.7}, {"order": "spins opposed in all of the Cm3–Cm3 pairs at 3.58 Å, half of the Cm2–Cm3 pairs at 3.61 Å, half of the Cm1–Cm3 pairs at 3.61 Å, all of the Cm2–Cm3 pairs at 3.64 Å, none of the Cm1–Cm2 pairs at 5.12 Å and none of the Cm1–Cm3 pairs at 5.14 Å", "energy_meV_per_magnetic_atom": 16.2}, {"order": "spins opposed in none of the Cm3–Cm3 pairs at 3.58 Å, none of the Cm2–Cm3 pairs at 3.61 Å, all of the Cm1–Cm3 pairs at 3.61 Å, none of the Cm2–Cm3 pairs at 3.64 Å, all of the Cm1–Cm2 pairs at 5.12 Å and all of the Cm1–Cm3 pairs at 5.14 Å", "energy_meV_per_magnetic_atom": 23}]}, "ground_state": {"method": "r²SCAN", "program": "dft", "energy_above_hull_meV_per_atom": 22}, "notes_on_the_results": {"notes": ["By their coarse meshes of k-points, the list's energies can be several meV off.", "The pairs that N bridges at over 140° are Cm–N–Cm at 5.12 Å (177°) and 5.14 Å (177°).", "This is the lowest state found from 18 collinear starts. The list's distances and energies, per Cm, are from rougher runs with fewer k-points, on the structure relaxed from parallel spins. With the full k-points, and relaxed only where that promised a gain, the best other state lies 15.4 meV per Cm higher. The list leaves out further states, from +16.5 up.", "The minority spin has a gap of 0.94 eV, with the Fermi level within 0.05 eV of its upper edge.", "The ground state's bands, in r²SCAN, touch or overlap only slightly, and that functional can close a real gap."]}}